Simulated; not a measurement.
{"material": "I4/mmm Ba₂ZrO₄(001) on P-4m2 AlInP₂(100) [zincblende (110)]", "family": "junctions of semiconductors and insulators", "design": {"substrate": "AlInP2", "film": "Ba2ZrO4", "fit": 1}, "method": "One abrupt interface between two stoichiometric slabs in vacuum, at 0 K, with the film strained to the substrate. Indices are on the axes of each space group's standard setting. Each crystal was relaxed beforehand in r²SCAN+rVV10 in VASP. The learned potential PET-MAD ranked its faces and endings, and with D3 chose the arrangement, and but for magnetic metals and some other magnets set the film's thinning and inner displacements and each slab's far face, which DFT holds as they are. r²SCAN+rVV10 in our DFT code (PAW, 480 eV, dipole correction) relaxed up to 6 Å on each side of the interface, and the same atoms of each slab alone, for up to three pairs of endings. The values are those of the pair with the highest work of separation less the cost of its two cuts, which is the potential's less what the bare slabs gain in DFT. Band edges are those of the unstrained bulk crystals in HSE06, plus any spin–orbit shift from r²SCAN in VASP, lined up by the atoms' potentials in each slab's middle, and followed to the interface along any field there.", "check_against_measurements": {"summary": "The valence offsets were compared with published measurements on 103 pairs, whatever face was measured, and the conduction offsets on 40, many of them derived from measured gaps. They were 0.91 and 0.93 eV off (root mean square). Half of the valence offsets were within 0.38 eV, but 19 missed by over 1 eV, and the worst by 3.9 eV. Sorted afterwards, those with a face that is said to be made neutral by a partly filled plane, or with a warning of a field, did no better than predicting no change, and those with a gap of over 6 eV were about 1.2 eV off. The work and the dipole are unchecked. About a fifth of the library was added after this comparison: most of its magnets, ordered alloys and semimetals, every crystal of over 24 atoms, and those with Pr, Nd or a noble gas.", "properties": {"valence offset": {"bar": "missed, with a mean error in a change of 0.92 eV, against a bar of 0.35 and 1.76 for predicting no change", "least_change_taken_as_resolved": "0.95 eV"}, "conduction offset": {"bar": "missed, with a mean error in a change of 0.70 eV, against a bar of 0.35 and 1.42 for predicting no change", "least_change_taken_as_resolved": "0.95 eV"}}}, "known_limit": "Our DFT code often warns that a k-mesh, which is shifted off Γ, lacks the crystal's symmetry. For 107 bulk crystals with that warning, the HSE06 gaps were within 0.1 eV of VASP's. Its effect on the slabs is untested.", "warnings": ["Under this face, AlInP₂'s ordered cell has planes with unlike shares of In and Al, where a random alloy's are alike. So its bare levels and the values belong to this ordering and ending, and needn't be the alloy's.", "AlInP₂ is a small ordered cell, which stands for a crystal whose mixed atoms are usually disordered. Its gap and band edges may differ from a random one's by a few tenths of an eV.", "Nothing tests how far the two crystals would react in time, or whether this interface could be grown. Other faces, endings or oxygen contents can give very different values."], "caution": "Some of these results are doubtful; see the notes after them.", "substrate": {"formula": "AlInP2", "space_group": "P-4m2", "lattice_lengths_A": [4.0, 4.0, 5.688], "face": "(100)", "cells_in_the_ending": 1, "outer_planes_before_relaxing": "AlP, InP at 2.0 Å", "on_the_relaxed_bare_face": "each element's outermost atom lies at a depth of 0.0 Å for P, 0.7 Å for Al and 2.1 Å for In", "hse06_gap_eV": 2.19, "r2scan_rvv10_gap_without_spin_orbit_coupling_eV": 1.84, "spin_orbit_coupling_included": true, "bare_ionisation_energy_eV": 5.95, "bare_electron_affinity_eV": 3.76}, "film": {"formula": "Ba2ZrO4", "space_group": "I4/mmm", "lattice_lengths_A": [4.182, 4.182, 13.431], "face": "(001)", "cells_in_the_ending": 1, "outer_planes_before_relaxing": "BaO, ZrO₂ at 2.1 Å", "on_the_relaxed_bare_face": "each element's outermost atom lies at a depth of 0.0 Å for O, 0.1 Å for Ba and 2.1 Å for Zr", "note": "The lattice lengths are the unstrained crystal's, and the bare levels the strained film's.", "hse06_gap_eV": 4.61, "r2scan_rvv10_gap_without_spin_orbit_coupling_eV": 3.61, "spin_orbit_coupling_included": true, "bare_ionisation_energy_eV": 4.6, "bare_electron_affinity_eV": -0.01}, "fit": "4 cells of Ba₂ZrO₄(001) on 3 of AlInP₂(100), with [1-10] along [001], in 68.2 Å² and 144 atoms; the film is strained by +1.5% and −3.8% in the plane and +1.1% along its normal", "values": {"valence_offset_eV": -1.29, "conduction_offset_eV": 1.13, "work_of_separation_J_per_m2": 0.81, "shortest_distance_across_A": 1.73, "interface_dipole_eV": -2.63, "alignment": "straddling (type I), with the lower conduction edge in AlInP₂ and the higher valence edge in AlInP₂"}, "standard_errors": {}, "definitions": {"valence_offset_eV": "The film's valence edge less the substrate's.", "conduction_offset_eV": "The film's conduction edge less the substrate's.", "work_of_separation_J_per_m2": "The energy to part the interface into two relaxed slabs, with the film still strained.", "shortest_distance_across_A": "The shortest distance between an atom of the substrate and one of the film.", "interface_dipole_eV": "How far joining raises the film's levels against the substrate's, from where a common vacuum level puts them."}, "search": ["the learned potential PET-MAD, with D3's dispersion, relaxed 32 placings of 2 pairs of endings, and has a work of separation of 0.81 J/m² for this one", "AlInP₂ ends, before relaxing and in one cell of its face, in AlP, InP at 2.0 Å", "Ba₂ZrO₄ ends, before relaxing and in one cell of its face, in BaO, ZrO₂ at 2.1 Å", "AlInP₂'s indices are on its ordered cell's axes, and its (100) is the (110) face of its parent zincblende"], "other_endings": ["in the same DFT with AlInP₂ ending in InP, AlP at 2.0 Å, which ranks 0.26 J/m² behind: valence offset −1.03 eV, conduction offset +1.39 eV, dipole −2.20 eV and work of separation 0.54 J/m², with a bare ionisation energy of 5.78 eV for AlInP₂ and O–In nearest across (its joined cell's furthest atom, of O, moved 0.72 Å; less sure, for the start of a reaction or of mixing)"], "bonding": "shortest distance across 1.73 Å (O–Al, the film's atom first); contacts within 1.17 times their covalent radii and 0.7 Å of both atoms' shortest: O–Al 1.5 per nm² at 1.73 Å, Ba–P 7.3 per nm² at 3.26–3.75 Å, Ba–Al 1.5 per nm² at 3.65 Å", "structure": {"cell_A": [[0.0, 5.688, 0.0], [-11.999, 0.0, 0.0], [0.0, 0.0, 53.76]], "symbols": "In P Al P In P Al P In P Al P In P Al P In P Al P In P Al P In P Al P In P Al P In P Al P In P Al P In P Al P In P Al P In P Al P In P Al P In P Al P O Ba Zr O O Ba O O Ba Zr O O Ba O O Ba Zr O O Ba O O Ba Zr O O Ba O O Ba Zr O O Ba O O Ba Zr O O Ba O O Ba Zr O O Ba O O Ba Zr O O Ba O O Ba Zr O O Ba O O Ba Zr O O Ba O O Ba Zr O O Ba O O Ba Zr O O Ba O", "substrate_atoms": 60, "positions_from_the_learned_potential_A": [[-8.01, 5.27, 7.99], [-6.0, 3.94, 7.41], [-6.0, 2.82, 9.5], [-8.0, 1.53, 9.54], [-8.0, 5.67, 11.58], [-6.0, 4.11, 11.54], [-6.0, 2.84, 13.55], [-8.0, 1.55, 13.55], [-8.0, 0.0, 15.55], [-6.0, 4.14, 15.55], [-6.0, 2.84, 17.55], [-8.0, 1.55, 17.55], [-8.0, 0.0, 19.55], [-6.0, 4.14, 19.55], [-6.0, 2.87, 21.59], [-7.98, 1.53, 21.59], [-7.93, 0.02, 23.66], [-6.01, 4.09, 23.67], [-6.01, 2.78, 25.74], [-8.07, 1.48, 25.75], [-4.01, 5.27, 7.99], [-2.0, 3.94, 7.41], [-2.0, 2.82, 9.5], [-4.0, 1.53, 9.54], [-4.0, 5.67, 11.58], [-2.0, 4.11, 11.54], [-2.0, 2.84, 13.55], [-4.0, 1.55, 13.55], [-4.0, 0.0, 15.55], [-2.0, 4.14, 15.55], [-2.0, 2.84, 17.55], [-4.0, 1.55, 17.55], [-4.0, 0.0, 19.55], [-2.0, 4.14, 19.55], [-2.01, 2.82, 21.5], [-4.02, 1.53, 21.58], [-4.07, 0.01, 23.63], [-2.03, 4.19, 23.44], [-2.02, 2.47, 25.0], [-3.96, 1.45, 25.69], [-0.01, 5.27, 7.99], [-10.0, 3.94, 7.41], [-10.0, 2.82, 9.5], [-0.0, 1.53, 9.54], [-12.0, 5.67, 11.58], [-10.0, 4.11, 11.54], [-10.0, 2.84, 13.55], [0.0, 1.55, 13.55], [0.0, 0.0, 15.55], [-10.0, 4.14, 15.55], [-10.0, 2.84, 17.55], [0.0, 1.55, 17.55], [0.0, 0.0, 19.55], [-10.0, 4.14, 19.55], [-9.98, 2.81, 21.49], [-12.0, 1.54, 21.56], [-12.0, 5.66, 23.58], [-9.96, 4.19, 23.41], [-9.99, 2.44, 24.91], [-11.99, 1.51, 25.66], [-0.71, 2.76, 46.35], [-0.7, 5.61, 46.25], [-0.71, 2.77, 44.27], [-2.21, 4.18, 44.27], [-11.21, 4.19, 44.27], [-0.71, 5.61, 42.24], [-0.71, 2.77, 42.11], [-0.71, 5.61, 39.62], [-0.71, 2.77, 39.49], [-0.71, 5.61, 37.48], [-11.21, 4.19, 37.48], [-2.2, 4.19, 37.48], [-0.71, 2.77, 35.47], [-0.71, 5.61, 35.35], [-0.67, 2.69, 32.94], [-0.66, 5.64, 32.7], [-0.71, 2.8, 30.75], [-2.21, 4.22, 30.99], [-11.16, 4.17, 30.93], [-0.77, 5.66, 28.55], [-0.73, 2.93, 28.73], [-6.71, 2.76, 46.35], [-6.7, 5.61, 46.25], [-6.71, 2.77, 44.27], [-8.21, 4.18, 44.27], [-5.21, 4.19, 44.27], [-6.71, 5.61, 42.24], [-6.71, 2.77, 42.11], [-6.71, 5.61, 39.62], [-6.7, 2.77, 39.49], [-6.71, 5.61, 37.48], [-5.21, 4.19, 37.48], [-8.2, 4.19, 37.48], [-6.71, 2.77, 35.47], [-6.71, 5.61, 35.35], [-6.83, 2.71, 32.77], [-6.72, 5.6, 32.7], [-6.74, 2.76, 30.8], [-8.12, 4.18, 30.35], [-5.24, 4.15, 30.62], [-6.51, 5.61, 28.39], [-5.99, 3.36, 27.37], [-3.71, 5.61, 46.35], [-3.7, 2.77, 46.25], [-3.71, 5.61, 44.27], [-5.21, 1.34, 44.27], [-2.21, 1.34, 44.27], [-3.71, 2.77, 42.24], [-3.71, 5.61, 42.11], [-3.71, 2.77, 39.62], [-3.71, 5.61, 39.49], [-3.71, 2.76, 37.48], [-2.21, 1.34, 37.48], [-5.2, 1.34, 37.48], [-3.71, 5.61, 35.47], [-3.71, 2.76, 35.35], [-3.98, 0.01, 32.87], [-3.64, 2.77, 32.73], [-3.72, 5.62, 30.69], [-5.27, 1.37, 30.41], [-2.23, 1.38, 30.81], [-3.63, 2.83, 28.6], [-3.49, 5.45, 28.72], [-9.71, 5.61, 46.35], [-9.7, 2.77, 46.25], [-9.71, 5.61, 44.27], [-11.21, 1.34, 44.27], [-8.21, 1.34, 44.27], [-9.71, 2.77, 42.24], [-9.71, 5.61, 42.11], [-9.71, 2.77, 39.62], [-9.7, 5.61, 39.49], [-9.71, 2.76, 37.48], [-8.21, 1.34, 37.48], [-11.2, 1.34, 37.48], [-9.71, 5.61, 35.47], [-9.71, 2.76, 35.35], [-9.44, 5.65, 32.77], [-9.79, 2.75, 32.71], [-9.68, 5.6, 30.55], [-11.19, 1.36, 30.73], [-8.19, 1.4, 30.26], [-9.95, 2.75, 28.55], [-10.1, 5.42, 28.61]], "relaxed_positions_A": [[-8.01, 5.27, 7.99], [-6.0, 3.94, 7.41], [-6.0, 2.82, 9.5], [-8.0, 1.53, 9.54], [-8.0, 5.67, 11.58], [-6.0, 4.11, 11.54], [-6.0, 2.84, 13.55], [-8.0, 1.55, 13.55], [-8.0, 0.0, 15.55], [-6.0, 4.14, 15.55], [-6.0, 2.84, 17.55], [-8.0, 1.55, 17.55], [-8.0, 0.0, 19.55], [-6.0, 4.14, 19.55], [-6.0, 2.87, 21.6], [-7.98, 1.52, 21.59], [-7.92, 0.02, 23.67], [-6.0, 4.08, 23.69], [-6.01, 2.76, 25.77], [-8.06, 1.45, 25.78], [-4.01, 5.27, 7.99], [-2.0, 3.94, 7.41], [-2.0, 2.82, 9.5], [-4.0, 1.53, 9.54], [-4.0, 5.67, 11.58], [-2.0, 4.11, 11.54], [-2.0, 2.84, 13.55], [-4.0, 1.55, 13.55], [-4.0, 0.0, 15.55], [-2.0, 4.14, 15.55], [-2.0, 2.84, 17.55], [-4.0, 1.55, 17.55], [-4.0, 0.0, 19.55], [-2.0, 4.14, 19.55], [-2.01, 2.82, 21.51], [-4.02, 1.53, 21.58], [-4.06, 0.01, 23.64], [-2.02, 4.17, 23.46], [-2.01, 2.45, 25.01], [-3.95, 1.43, 25.71], [-0.01, 5.27, 7.99], [-10.0, 3.94, 7.41], [-10.0, 2.82, 9.5], [-0.0, 1.53, 9.54], [-12.0, 5.67, 11.58], [-10.0, 4.11, 11.54], [-10.0, 2.84, 13.55], [0.0, 1.55, 13.55], [0.0, 0.0, 15.55], [-10.0, 4.14, 15.55], [-10.0, 2.84, 17.55], [0.0, 1.55, 17.55], [0.0, 0.0, 19.55], [-10.0, 4.14, 19.55], [-9.98, 2.81, 21.49], [-11.99, 1.53, 21.57], [-11.98, 5.65, 23.59], [-9.95, 4.17, 23.43], [-9.97, 2.42, 24.93], [-11.97, 1.48, 25.68], [-0.72, 2.77, 46.37], [-0.71, 5.62, 46.27], [-0.72, 2.78, 44.29], [-2.22, 4.19, 44.29], [-11.22, 4.2, 44.29], [-0.72, 5.62, 42.26], [-0.72, 2.78, 42.13], [-0.72, 5.62, 39.64], [-0.72, 2.78, 39.51], [-0.72, 5.62, 37.5], [-11.22, 4.2, 37.5], [-2.22, 4.2, 37.5], [-0.72, 2.78, 35.49], [-0.72, 5.62, 35.37], [-0.68, 2.72, 32.94], [-0.65, 5.64, 32.71], [-0.71, 2.81, 30.76], [-2.21, 4.23, 30.96], [-11.16, 4.18, 30.91], [-0.78, 5.66, 28.59], [-0.75, 2.93, 28.73], [-6.72, 2.77, 46.37], [-6.71, 5.62, 46.27], [-6.72, 2.78, 44.29], [-8.22, 4.19, 44.29], [-5.22, 4.2, 44.29], [-6.72, 5.62, 42.26], [-6.72, 2.78, 42.13], [-6.72, 5.62, 39.64], [-6.72, 2.78, 39.51], [-6.72, 5.62, 37.5], [-5.22, 4.2, 37.5], [-8.22, 4.2, 37.5], [-6.72, 2.78, 35.49], [-6.72, 5.62, 35.37], [-6.85, 2.73, 32.8], [-6.74, 5.61, 32.71], [-6.75, 2.77, 30.82], [-8.12, 4.21, 30.38], [-5.25, 4.16, 30.66], [-6.46, 5.61, 28.42], [-6.0, 3.33, 27.4], [-3.72, 5.62, 46.37], [-3.71, 2.78, 46.27], [-3.72, 5.62, 44.29], [-5.22, 1.35, 44.29], [-2.22, 1.35, 44.29], [-3.72, 2.78, 42.26], [-3.72, 5.62, 42.13], [-3.72, 2.78, 39.64], [-3.72, 5.62, 39.51], [-3.72, 2.78, 37.5], [-2.22, 1.35, 37.5], [-5.22, 1.35, 37.5], [-3.72, 5.62, 35.49], [-3.72, 2.77, 35.37], [-3.96, -0.0, 32.89], [-3.65, 2.78, 32.74], [-3.72, 5.63, 30.72], [-5.28, 1.38, 30.49], [-2.24, 1.38, 30.82], [-3.62, 2.83, 28.64], [-3.57, 5.49, 28.74], [-9.72, 5.62, 46.37], [-9.71, 2.78, 46.27], [-9.72, 5.62, 44.29], [-11.22, 1.35, 44.29], [-8.22, 1.35, 44.29], [-9.72, 2.78, 42.26], [-9.72, 5.62, 42.13], [-9.72, 2.78, 39.64], [-9.72, 5.62, 39.51], [-9.72, 2.78, 37.5], [-8.22, 1.35, 37.5], [-11.21, 1.35, 37.5], [-9.72, 5.62, 35.49], [-9.72, 2.77, 35.37], [-9.48, 5.66, 32.78], [-9.79, 2.76, 32.72], [-9.69, 5.61, 30.56], [-11.2, 1.36, 30.74], [-8.2, 1.41, 30.29], [-9.96, 2.77, 28.56], [-10.11, 5.44, 28.62]], "largest_force_eV_per_A": 0.062}, "notes_on_the_results": {"warnings": ["The joined cell has rearranged, moving an atom of O in Ba₂ZrO₄ by 1.5 Å, and another search could end elsewhere.", "The crystals have begun to react or mix, and the values include that. These atoms have lost at least half of their shortest bonds to their own crystal, and are bonded to the other: 1 O of Ba₂ZrO₄ (from Zr to Al)."]}, "run_times": ["structure search with the learned potential PET-MAD and D3 (144 atoms): 301 s on 16 vCPUs (AMD EPYC).", "r²SCAN+rVV10 potentials and edges of a bulk crystal in our DFT code, 2 runs (4 to 7 atoms): 5 to 8 s each on 16 vCPUs (AMD EPYC).", "HSE06 band edges of a bulk crystal in our DFT code, 2 runs (4 to 7 atoms): 7 to 9 s each on 16 vCPUs (AMD EPYC).", "r²SCAN+rVV10 relaxation of a slab in our DFT code, 5 runs (60 to 144 atoms): 35 to 1,229 s each on 16 vCPUs (AMD EPYC).", "r²SCAN+rVV10 single point of a slab in our DFT code, 5 runs (60 to 144 atoms): 26 to 190 s each on 16 vCPUs (AMD EPYC)."]}